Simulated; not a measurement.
{"series": "Adsorption of AcOH on metals with adsorbed O", "what_changes": "the metal, with its usual cover of O", "about": "These values are gathered from the members' own records, and the series may have further members that aren't given here. A pair of members is compared in the methods that have both. The methods disagree on it if two put it in opposite orders, each by more than any stated margin, and it's otherwise too close to tell if one is within that margin. Signs are counted likewise. A percentage is null where the mean size is within the margin. Agreement between methods doesn't show that they're right.", "quantities": [{"quantity": "adsorption energy, in eV", "methods_and_checks": ["Plane-wave PAW DFT, with one adsorbate in a periodic slab's cell. A learned potential proposed the poses, r²SCAN+rVV10 relaxed the best, and the other functionals took its lowest structure, which they relaxed again on metals and left as it was elsewhere, so another form may be lower in them. Each value is for the lowest structure found in which the adsorbate stays whole, counted from the clean slab and the free adsorbate, and is negative for binding. A member that reacted in every start, or in effect in its lowest structure, is missing. Reactions weren't searched for and no barrier was calculated, so a member with no remark on a lower product may be only metastable too. Members can also differ in their cell, as each one's coverage shows, and unlike surfaces in their slab's thickness and in how fully they're ended."], "members": [{"member": "Mo(110), with half a layer of O in threefold hollows (2×1)", "note": "0.9 per nm²; O bonded to the surface's Mo at 2.18 Å, hydrogen-bonded; its class is unchecked against measurements", "r²SCAN+rVV10": -1.48, "rev-vdW-DF2": -1.29, "vdW-DF2": -1.0}, {"member": "Ru(0001), with a quarter layer of O in hcp hollows (2×2)", "note": "1.0 per nm²; O bonded to the surface's Ru at 2.13 Å, hydrogen-bonded; its class is unchecked against measurements", "r²SCAN+rVV10": -1.38, "rev-vdW-DF2": -1.18, "vdW-DF2": -0.97}, {"member": "W(110), with half a layer of O in threefold hollows (2×1)", "note": "0.9 per nm²; O bonded to the surface's W at 2.19 Å, hydrogen-bonded; its class is unchecked against measurements", "r²SCAN+rVV10": -1.34, "rev-vdW-DF2": -1.15, "vdW-DF2": -0.84}, {"member": "Ir(111), with a quarter layer of O in fcc hollows (2×2)", "note": "1.0 per nm²; O bonded to the surface's Ir at 2.12 Å, hydrogen-bonded; the search also met a lower product of a reaction, at -1.47 eV in r²SCAN+rVV10; its class is unchecked against measurements", "r²SCAN+rVV10": -1.22, "rev-vdW-DF2": -1.01, "vdW-DF2": -0.75}, {"member": "Pt(111), with a quarter layer of O in fcc hollows (2×2)", "note": "0.9 per nm²; O bonded to the surface's Pt at 2.19 Å, hydrogen-bonded; the search also met a lower product of a reaction, at -0.92 eV in r²SCAN+rVV10; its class is unchecked against measurements", "r²SCAN+rVV10": -0.9, "rev-vdW-DF2": -0.71, "vdW-DF2": -0.57}], "agreement": {"margin": 0.05, "all methods": {"on_each_member's_sign": {"agree": 5, "disagree": 0}, "on_each_pair's_order": {"agree": 8, "disagree": 0, "too_close_to_tell": 2}}, "rev-vdW-DF2 against r²SCAN+rVV10": {"on_each_member's_sign": {"agree": 5, "disagree": 0}, "on_each_pair's_order": {"agree": 9, "disagree": 0, "too_close_to_tell": 1}, "mean_difference": 0.196, "mean_absolute_difference_as_percent_of_the_mean_size": 15.5, "mean_absolute_difference_in_changes_between_members_as_percent_of_their_mean_size": 3.8}, "vdW-DF2 against r²SCAN+rVV10": {"on_each_member's_sign": {"agree": 5, "disagree": 0}, "on_each_pair's_order": {"agree": 8, "disagree": 0, "too_close_to_tell": 2}, "mean_difference": 0.438, "mean_absolute_difference_as_percent_of_the_mean_size": 34.7, "mean_absolute_difference_in_changes_between_members_as_percent_of_their_mean_size": 31.1}}}]}